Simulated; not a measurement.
{"property": "segregation of a dopant, solute or vacancy to a planar fault", "host": "Ru", "host_structure": "hcp", "fault": "top of the slip by 1/3[-1 2 -1 0] on (1 0 -1 0)", "guest": "Y on a site of Ru", "series": ["Guests on sites of Ru at the top of the slip by 1/3[-1 2 -1 0] on (1 0 -1 0) in hcp Ru"], "definition": "A segregation energy is that of the cell with the guest at a site, less that with it at the reference, 10.2 Å from the fault's middle. A negative one means that the fault binds the guest. The crystal has slipped by 0.40 of the vector, where its energy is highest, so a negative one lowers the barrier to slip.", "method": "r²SCAN, with plane waves and PAW, in a fixed periodic cell of 144 sites, in which the faults lie 21 Å apart and the guest 10.1 Å from its images. The learned potential PET-MAD, which knows no charge, relaxed 15 starts, with the guest or its neighbours pushed off each site. r²SCAN relaxed every atom, from each ideal site, keeping each start's symmetry, with each atomic plane's centre held sideways. The plane waves faded out smoothly about a cutoff of 450 eV, with Gaussian smearing of 0.2 eV, and energies are taken to zero width. It was relaxed on 4×4×1 k-points, and its energy is on 6×6×2. The DFT code's search for lower electronic states ran on each final structure, on the coarser mesh, and included magnetic ones. PBEsol and RPBE repeated the main sites as single points on r²SCAN's structures, at 360 and 360 eV. The structures were scaled by 0.996 for PBEsol and 1.011 for RPBE, which brings the pure host to that functional's own volume. There is no spin–orbit coupling, and no vibration or temperature. Neighbours are listed out to 3.22 Å, or to 1.22 times the nearest one's distance if that is more.", "known_errors": "These segregation energies haven't been checked against measurements. Wider or longer cells, or denser k-meshes, moved the energies of ten substitutional solutes in nonmagnetic elemental metals by 0.005 eV (5%) on average, and at most by 0.02. Larger cells weren't tried in compounds. A search with three times the starts and no symmetry changed one of 13 cases drawn at random, none of them an interstitial, by over 0.01 eV. That was Ni in TiN, by 0.06, which can leave its site in several directions. A metal's expansion is an estimate, corrected by the finer mesh's stress and a guessed stiffness, and can differ by 0.05 Å from its relaxed structure's.", "doubts": ["Some of these results are doubtful; see the notes after them."], "segregation_energy_on_the_site_nearest_the_fault's_middle_eV": {"r2SCAN": -1.395, "PBEsol": -1.389, "RPBE": -1.304}, "agreement": "The methods agree on the sign. They span 0.091, or 7% of their mean size.", "sites": [{"height_ang": -0.83, "segregation_energy_eV": {"r2SCAN": -1.395, "PBEsol": -1.389, "RPBE": -1.304}, "r2SCAN": {"without_the_guest": {"neighbours_ang": "1 Ru at 2.570, 4 Ru at 2.678, 2 Ru at 2.704, 2 Ru at 2.724, 2 Ru at 2.911, 2 Ru at 3.152", "bader_charge_e": 0.0}, "neighbours_ang": "1 Ru at 2.592, 4 Ru at 2.808, 1 Ru at 2.831, 1 Ru at 2.848, 1 Ru at 2.881, 1 Ru at 2.895, 2 Ru at 2.970, 2 Ru at 3.112", "move_off_the_site_ang": 0.12, "bader_charge_e": 1.53, "segregation_on_the_coarser_mesh_eV": -1.408}}, {"height_ang": -1.73, "segregation_energy_eV": {"r2SCAN": -0.94, "PBEsol": -0.931, "RPBE": -0.865}, "r2SCAN": {"without_the_guest": {"neighbours_ang": "1 Ru at 2.570, 2 Ru at 2.589, 2 Ru at 2.639, 4 Ru at 2.678, 2 Ru at 2.704", "bader_charge_e": 0.0}, "neighbours_ang": "1 Ru at 2.608, 1 Ru at 2.753, 2 Ru at 2.761, 2 Ru at 2.805, 1 Ru at 2.812, 1 Ru at 2.831, 2 Ru at 2.837, 1 Ru at 2.873", "move_off_the_site_ang": 0.16, "bader_charge_e": 1.47, "segregation_on_the_coarser_mesh_eV": -0.953}}, {"height_ang": -3.2, "segregation_energy_eV": {"r2SCAN": -0.299}, "r2SCAN": {"without_the_guest": {"neighbours_ang": "2 Ru at 2.589, 4 Ru at 2.647, 2 Ru at 2.704, 4 Ru at 2.725", "bader_charge_e": 0.01}, "neighbours_ang": "2 Ru at 2.699, 2 Ru at 2.764, 2 Ru at 2.770, 2 Ru at 2.793, 2 Ru at 2.808, 1 Ru at 2.872, 1 Ru at 2.880", "move_off_the_site_ang": 0.09, "bader_charge_e": 1.48, "segregation_on_the_coarser_mesh_eV": -0.303}}, {"height_ang": -8.68, "segregation_energy_eV": {"r2SCAN": -0.038}, "r2SCAN": {"without_the_guest": {"neighbours_ang": "6 Ru at 2.642, 2 Ru at 2.696, 4 Ru at 2.704", "bader_charge_e": 0.0}, "neighbours_ang": "6 Ru at 2.744, 4 Ru at 2.794, 2 Ru at 2.800", "move_off_the_site_ang": 0.01, "bader_charge_e": 1.46, "segregation_on_the_coarser_mesh_eV": -0.021}}, {"height_ang": 10.25, "role": "the reference", "stands_at_eV": 0.0, "r2SCAN": {"without_the_guest": {"neighbours_ang": "6 Ru at 2.642, 6 Ru at 2.705", "bader_charge_e": 0.0}, "neighbours_ang": "4 Ru at 2.742, 2 Ru at 2.747, 4 Ru at 2.796, 2 Ru at 2.810", "move_off_the_site_ang": 0.01, "bader_charge_e": 1.47}}], "relaxation_volume_at_the_reference_from_the_cell's_pressure_r2SCAN_ang3": 10.0, "clean_fault_r2SCAN": {"energy_mJ_per_m2": 1213, "expansion_along_the_normal_ang": 0.19, "volume_for_each_site_ang3": 13.62}, "perfect_crystal_r2SCAN": {"space_group": "P6_3/mmc (194)", "unstrained_cell_to_which_the_indices_refer": {"a_ang": 2.704, "b_ang": 2.704, "c_ang": 4.263, "alpha": 90.0, "beta": 90.0, "gamma": 120.0}, "bulk_modulus_at_fixed_shape_and_sites_GPa": 338}, "structures_r2SCAN": {"about": "The atoms are those nearest the guest, in Å from it, with z along the fault's normal.", "cell_ang": [[5.409, -8.525, 0.0], [5.409, 8.525, 0.0], [0.27, 0.0, 21.272]], "at_a_height_of_-0.83_ang": ["Y 0.000 0.000 0.000", "Ru 0.255 0.000 2.579", "Ru 1.373 2.211 -1.052", "Ru 1.373 -2.211 -1.052", "Ru -1.389 2.207 -1.045", "Ru -1.389 -2.207 -1.045", "Ru 2.830 0.000 -0.090", "Ru -2.846 0.000 -0.115", "Ru -1.387 0.000 -2.526", "Ru 1.374 0.000 -2.548", "Ru -1.109 2.268 1.566", "Ru -1.109 -2.268 1.566", "Ru 1.624 2.147 1.561", "Ru 1.624 -2.147 1.561", "Ru -2.381 0.000 2.421", "Ru 2.942 0.000 2.452", "Ru -0.007 2.115 -3.269", "Ru -0.007 -2.115 -3.269", "Ru -0.014 4.239 -0.119", "Ru -0.014 -4.239 -0.119", "Ru 0.262 2.159 3.921", "Ru 0.262 -2.159 3.921", "Ru -3.771 -2.094 1.552", "Ru -3.771 2.094 1.552", "Ru 4.050 0.000 -2.509", "Ru 2.702 2.136 -3.310", "Ru 2.702 -2.136 -3.310", "Ru -2.716 -2.134 -3.308", "Ru -2.716 2.134 -3.308", "Ru -4.071 0.000 -2.515"], "at_the_reference": ["Y 0.000 0.000 0.000", "Ru 1.397 -2.209 0.827", "Ru 1.397 2.209 0.827", "Ru -1.397 -2.210 0.827", "Ru -1.397 2.210 0.827", "Ru 0.000 -2.221 -1.616", "Ru 0.000 2.221 -1.616", "Ru -1.397 0.000 -2.421", "Ru 1.398 0.000 -2.421", "Ru -2.797 0.000 0.007", "Ru 2.798 0.000 0.007", "Ru 1.394 0.000 2.439", "Ru -1.395 0.000 2.439", "Ru -2.688 -2.128 -1.549", "Ru -2.688 2.128 -1.549", "Ru 2.689 -2.128 -1.549", "Ru 2.689 2.128 -1.549", "Ru 0.000 -2.124 3.125", "Ru 0.000 2.124 3.125", "Ru 0.000 4.251 0.012", "Ru 0.000 -4.251 0.012", "Ru -1.356 -2.147 -3.905", "Ru -1.356 2.147 -3.905", "Ru 1.356 -2.147 -3.904", "Ru 1.356 2.147 -3.904", "Ru -2.705 -2.140 3.158", "Ru -2.705 2.140 3.158", "Ru 2.705 -2.141 3.159", "Ru 2.705 2.141 3.159", "Ru 0.000 0.000 -4.678"]}, "notes_on_the_results": {"doubts": ["The two farthest sites differ by 0.038 eV, or 3% of the largest energy near the fault, so the reference is that uncertain."]}, "run_times": ["r²SCAN relaxation of the perfect crystal, in the DFT code (2 atoms): 19 s on 8 vCPUs (AMD EPYC).", "r²SCAN single points of the perfect crystal, in the DFT code (18 atoms): 277 s on 8 vCPUs (AMD EPYC).", "r²SCAN relaxations and single points along a slip, in the DFT code (18 atoms): 1,127 s on 16 vCPUs (AMD EPYC).", "a search of a guest's sites and forms on the learned potential PET-MAD (144 atoms): 49 s on 16 vCPUs (Intel Xeon).", "r²SCAN runs of the wide cell without a guest, in the DFT code, 2 runs (144 atoms): 183 to 1,258 s each on 16 vCPUs (AMD EPYC).", "r²SCAN relaxation and single point of a guest at one site, in the DFT code, 5 runs (144 atoms): 3,903 to 6,335 s each on 16 vCPUs (AMD EPYC, Intel Xeon).", "PBEsol search for the perfect crystal's volume, in the DFT code (2 atoms): 7 s on 8 vCPUs (AMD EPYC).", "PBEsol single points on r²SCAN's structures, in the DFT code, 3 runs (144 atoms): 863 to 1,024 s each on 16 vCPUs (AMD EPYC).", "RPBE search for the perfect crystal's volume, in the DFT code (2 atoms): 9 s on 8 vCPUs (AMD EPYC).", "RPBE single points on r²SCAN's structures, in the DFT code, 3 runs (144 atoms): 726 to 979 s each on 16 vCPUs (AMD EPYC)."]}